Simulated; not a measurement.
{"material": "Pmmn Cu₃Sn(001) on Fm-3m BaO(100)", "family": "metals on semiconductors and insulators", "design": {"substrate": "BaO", "film": "Cu3Sn", "fit": 1}, "method": "One abrupt interface between two stoichiometric slabs in vacuum, at 0 K, with the film strained to the substrate. Indices are on the axes of each space group's standard setting. Each crystal was relaxed beforehand in r²SCAN+rVV10 in VASP. The learned potential PET-MAD ranked its faces and endings, and with D3 chose the arrangement, and but for magnetic metals and some other magnets set the film's thinning and inner displacements and each slab's far face, which DFT holds as they are. r²SCAN+rVV10 in our DFT code (PAW, 480 eV, dipole correction) relaxed up to 6 Å on each side of the interface, and the same atoms of each slab alone, for up to three pairs of endings. The values are those of the pair with the highest work of separation less the cost of its two cuts, which is the potential's less what the bare slabs gain in DFT. Band edges are those of the unstrained bulk crystals in HSE06, plus any spin–orbit shift from r²SCAN in VASP, lined up by the atoms' potentials in each slab's middle, and followed to the interface along any field there.", "check_against_measurements": {"summary": "The barriers were compared with published measurements on 249 pairs, whatever face was measured and with a pair's two barriers related by its measured gap, and were 0.45 eV off for electrons and 0.53 for holes (root mean square), with the largest misses on wide gaps. Their differences between two substrates under one metal beat predicting none, though for electrons only narrowly without the gaps of over 5 eV, but those between two metals on one substrate didn't: they were 0.44 eV off against 0.38, though 70% of those measured at 0.2 eV or more had the right sign. The works were compared with those of 62 pairs, mostly from liquid drops on ceramics or glass and then raised by 28% (the median by which the solid metals' calculated surface energies exceed their liquids' measured surface tensions), and were 0.76 J/m² too high on average, most of all on nitrides, SiC and diamond, and their differences were worse than predicting none (1.04 against 0.54 J/m²). The dipole is unchecked. Where two metals' barriers were calculated to differ by 0.65 eV or more, the measured difference was typically a third of that, so a ranking of metals is the calculation's, and may not hold in real contacts. The 25 electron barriers that were calculated at 0.6 eV or less, with 1.5 eV or more for holes, were 0.5 eV too low on average. About a fifth of the library was added after this comparison: most of its magnets, ordered alloys and semimetals, every crystal of over 24 atoms, and those with Pr, Nd or a noble gas. Eleven electron barriers with those metals, seven of them Cr's, were then 0.77 eV off, or 0.43 without Cr on BN, which was 2.2 eV too low. Three more were stopped unfinished.", "properties": {"electron barrier": {"bar": "missed, with an error in a change of substrate of 0.63 eV, against a bar of 0.40 and 1.31 for predicting no change", "least_change_taken_as_resolved": "0.65 eV"}, "hole barrier": {"bar": "missed, with an error in a change of substrate of 0.80 eV, against a bar of 0.40 and 1.71 for predicting no change", "least_change_taken_as_resolved": "0.8 eV"}}, "failed": {"a barrier's change between two metals on one substrate": "an error of 0.44 eV, against a bar of 0.40 and 0.38 for predicting no change", "work of separation": "an error in a change of 1.04 J/m², against a bar of 0.45 and 0.54 for predicting no change"}}, "known_limit": "Against measurements of liquid metals on crystals with a gap, this method's works of separation did worse than predicting no change. They are those of ideal, clean faces, and can be many times the measured ones, above all on diamond, SiC and nitrides. Our DFT code often warns that a k-mesh, which is shifted off Γ, lacks the crystal's symmetry. For 107 bulk crystals with that warning, the HSE06 gaps were within 0.1 eV of VASP's. Its effect on the slabs is untested.", "warnings": ["Nothing tests how far the two crystals would react in time, or whether this interface could be grown. Other faces, endings or oxygen contents can give very different values."], "substrate": {"formula": "BaO", "space_group": "Fm-3m", "lattice_lengths_A": [5.516, 5.516, 5.516], "face": "(100)", "cells_in_the_ending": 1, "outer_planes_before_relaxing": "BaO, BaO at 2.8 Å", "on_the_relaxed_bare_face": "each element's outermost atom lies at a depth of 0.0 Å for Ba and 0.1 Å for O", "hse06_gap_eV": 3.23, "r2scan_rvv10_gap_without_spin_orbit_coupling_eV": 2.27, "spin_orbit_coupling_included": true, "bare_ionisation_energy_eV": 4.07, "bare_electron_affinity_eV": 0.84}, "film": {"formula": "Cu3Sn", "space_group": "Pmmn", "lattice_lengths_A": [4.282, 5.459, 4.757], "face": "(001)", "cells_in_the_ending": 1, "outer_planes_before_relaxing": "CuSn, Cu₂ at 0.9 Å, Cu₂ at 2.4 Å", "on_the_relaxed_bare_face": "each element's outermost atom lies at a depth of 0.0 Å for Sn and 0.5 Å for Cu", "note": "The lattice lengths are the unstrained crystal's, and the bare levels the strained film's.", "bare_work_function_eV": 4.68}, "fit": "4 cells of Cu₃Sn(001) on 6 of BaO(100), with [010] along [001], in 91.3 Å² and 180 atoms; the film is strained by +1.0% and −3.4% in the plane and +1.6% along its normal", "values": {"electron_barrier_eV": 1.15, "hole_barrier_eV": 2.08, "work_of_separation_J_per_m2": 0.67, "shortest_distance_across_A": 2.14, "interface_dipole_eV": 2.69}, "standard_errors": {}, "definitions": {"electron_barrier_eV": "The substrate's conduction edge less the Fermi level.", "hole_barrier_eV": "The Fermi level less the substrate's valence edge.", "work_of_separation_J_per_m2": "The energy to part the interface into two relaxed slabs, with the film still strained.", "shortest_distance_across_A": "The shortest distance between an atom of the substrate and one of the film.", "interface_dipole_eV": "How far joining raises the film's levels against the substrate's, from where a common vacuum level puts them."}, "search": ["the learned potential PET-MAD, with D3's dispersion, relaxed 32 placings, and has a work of separation of 0.79 J/m² for this one", "BaO ends, before relaxing and in one cell of its face, in BaO, BaO at 2.8 Å", "Cu₃Sn ends, before relaxing and in one cell of its face, in CuSn, Cu₂ at 0.9 Å, Cu₂ at 2.4 Å"], "other_endings": [], "bonding": "shortest distance across 2.14 Å (Sn–O, the film's atom first); contacts within 1.17 times their covalent radii and 0.7 Å of both atoms' shortest: Sn–O 2.2 per nm² at 2.14 Å, Cu–Ba 8.8 per nm² at 3.24–3.89 Å, Sn–Ba 2.2 per nm² at 3.33 Å", "structure": {"cell_A": [[3.901, 3.901, 0.0], [-11.702, 11.702, 0.0], [0.0, 0.0, 46.08]], "symbols": "Ba O Ba O Ba O Ba O Ba O Ba O Ba O Ba O Ba O Ba O Ba O Ba O Ba O Ba O Ba O Ba O Ba O Ba O Ba O Ba O Ba O Ba O Ba O Ba O Ba O Ba O Ba O Ba O Ba O Ba O Ba O Ba O Ba O Ba O Ba O Ba O Ba O Ba O Ba O Ba O Ba O Ba O Sn Cu Cu Cu Cu Cu Cu Sn Sn Cu Cu Cu Cu Cu Cu Sn Sn Cu Cu Cu Cu Cu Cu Sn Sn Cu Cu Cu Cu Cu Cu Sn Sn Cu Cu Cu Cu Cu Cu Sn Sn Cu Cu Cu Cu Cu Cu Sn Sn Cu Cu Cu Cu Cu Cu Sn Sn Cu Cu Cu Cu Cu Cu Sn Sn Cu Cu Cu Cu Cu Cu Sn Sn Cu Cu Cu Cu Cu Cu Sn Sn Cu Cu Cu Cu Cu Cu Sn Sn Cu Cu Cu Cu Cu Cu Sn", "substrate_atoms": 84, "positions_from_the_learned_potential_A": [[-7.8, 11.7, 6.81], [-5.86, 9.74, 6.95], [-5.85, 9.76, 9.54], [-7.81, 11.71, 9.48], [-7.8, 11.7, 12.32], [-5.85, 9.75, 12.32], [-5.85, 9.75, 15.08], [-7.8, 11.7, 15.08], [-7.8, 11.7, 17.84], [-5.85, 9.75, 17.84], [-5.81, 9.71, 20.62], [-7.8, 11.71, 20.75], [-7.72, 7.73, 23.28], [-5.87, 9.8, 23.16], [-7.8, 15.6, 6.81], [-5.86, 13.64, 6.95], [-9.75, 9.76, 9.54], [3.89, 3.9, 9.48], [-7.8, 15.6, 12.32], [-5.85, 13.65, 12.32], [-5.85, 13.65, 15.08], [-7.8, 15.6, 15.08], [-7.8, 15.6, 17.84], [-5.85, 13.65, 17.84], [-9.75, 9.75, 20.56], [-11.7, 11.7, 20.63], [-7.71, 11.63, 23.56], [-9.86, 9.88, 23.88], [-3.9, 7.8, 6.81], [-1.96, 5.84, 6.95], [-1.95, 5.85, 9.54], [-3.91, 7.81, 9.48], [-3.9, 7.8, 12.32], [-1.95, 5.85, 12.32], [-1.95, 5.85, 15.08], [-3.9, 7.8, 15.08], [-3.9, 7.8, 17.84], [-1.95, 5.85, 17.84], [-1.98, 5.88, 20.61], [-3.9, 7.81, 20.53], [-3.94, 3.95, 23.28], [-1.98, 5.9, 23.15], [-3.9, 11.7, 6.81], [-1.96, 9.74, 6.95], [-5.85, 5.85, 9.54], [-3.91, 11.71, 9.48], [-3.9, 11.7, 12.32], [-1.95, 9.75, 12.32], [-1.95, 9.75, 15.08], [-3.9, 11.7, 15.08], [-3.9, 11.7, 17.84], [-1.95, 9.75, 17.84], [-1.94, 9.74, 20.59], [-7.87, 7.87, 20.64], [-3.88, 7.78, 23.69], [-5.84, 5.88, 23.13], [-0.0, 3.9, 6.81], [-9.76, 13.64, 6.95], [1.95, 1.95, 9.54], [-0.01, 3.9, 9.48], [-0.0, 3.9, 12.32], [1.95, 1.95, 12.32], [1.95, 1.95, 15.08], [-0.0, 3.9, 15.08], [-0.0, 3.9, 17.84], [1.95, 1.95, 17.84], [1.94, 1.95, 20.63], [-0.03, 3.91, 20.67], [3.87, 3.91, 23.32], [1.88, 2.11, 23.1], [-0.0, 7.8, 6.81], [1.95, 5.84, 6.95], [-1.95, 1.95, 9.54], [-0.01, 7.81, 9.48], [-0.0, 7.8, 12.32], [1.95, 5.85, 12.32], [1.95, 5.85, 15.08], [-0.0, 7.8, 15.08], [-0.0, 7.8, 17.84], [1.95, 5.85, 17.84], [-1.95, 1.95, 20.55], [-3.83, 3.83, 20.65], [-0.03, 3.94, 23.57], [-1.88, 1.9, 23.88], [1.91, 2.02, 39.27], [-0.03, 0.07, 38.84], [-9.33, 11.26, 38.3], [-7.32, 13.26, 38.3], [0.98, 1.09, 36.79], [2.84, 2.95, 36.79], [-8.33, 12.26, 36.17], [-10.28, 10.31, 35.89], [1.91, 2.02, 34.39], [-0.04, 0.07, 34.17], [-9.32, 11.27, 33.48], [-7.33, 13.26, 33.48], [0.96, 1.07, 31.99], [2.87, 2.98, 31.99], [-8.36, 12.28, 31.32], [-10.29, 10.32, 31.11], [1.91, 2.02, 29.45], [-0.04, 0.07, 29.32], [-9.39, 11.22, 28.69], [-7.3, 13.32, 28.68], [0.88, 0.98, 27.0], [2.95, 3.05, 27.0], [-8.35, 12.29, 26.7], [-10.14, 10.17, 26.0], [-1.01, 4.95, 39.27], [-2.96, 3.0, 38.84], [-0.55, 2.48, 38.3], [1.45, 4.48, 38.3], [-1.95, 4.02, 36.79], [-0.08, 5.88, 36.79], [0.45, 3.48, 36.17], [-1.5, 1.53, 35.89], [-1.02, 4.95, 34.39], [-2.97, 3.0, 34.17], [-0.55, 2.49, 33.48], [1.44, 4.48, 33.48], [-1.97, 3.99, 31.99], [-0.06, 5.9, 31.99], [0.47, 3.46, 31.32], [-1.5, 1.53, 31.11], [-0.97, 4.9, 29.58], [-2.96, 2.99, 29.37], [-0.59, 2.42, 28.69], [1.51, 4.52, 28.7], [-1.95, 3.98, 27.18], [-0.05, 5.87, 27.18], [0.47, 3.46, 26.73], [-1.62, 1.64, 26.0], [-3.94, 7.87, 39.27], [-5.89, 5.92, 38.84], [-3.47, 5.41, 38.3], [-1.47, 7.41, 38.3], [-4.87, 6.94, 36.79], [-3.01, 8.81, 36.79], [-2.48, 6.41, 36.17], [-4.43, 4.46, 35.89], [-3.94, 7.87, 34.39], [-5.89, 5.92, 34.17], [-3.47, 5.41, 33.48], [-1.48, 7.4, 33.48], [-4.9, 6.92, 31.99], [-2.99, 8.83, 31.99], [-2.46, 6.39, 31.3], [-4.43, 4.46, 31.15], [-3.93, 7.87, 29.66], [-5.89, 5.92, 29.36], [-3.45, 5.4, 28.81], [-1.47, 7.38, 28.81], [-4.82, 6.98, 27.26], [-3.06, 8.75, 27.26], [-2.45, 6.38, 26.68], [-4.48, 4.51, 26.51], [-6.86, 10.8, 39.27], [-8.81, 8.85, 38.84], [-6.4, 8.34, 38.3], [-4.4, 10.34, 38.3], [-7.8, 9.87, 36.79], [-5.93, 11.73, 36.79], [-5.4, 9.34, 36.17], [-7.35, 7.38, 35.89], [-6.87, 10.8, 34.39], [-8.82, 8.85, 34.17], [-6.4, 8.34, 33.48], [-4.41, 10.33, 33.48], [-7.82, 9.84, 31.99], [-5.91, 11.75, 31.99], [-5.42, 9.35, 31.29], [-7.36, 7.39, 31.15], [-6.92, 10.85, 29.59], [-8.82, 8.85, 29.37], [-6.4, 8.37, 28.82], [-4.44, 10.33, 28.82], [-7.82, 9.87, 27.19], [-5.94, 11.75, 27.19], [-5.42, 9.35, 26.66], [-7.31, 7.35, 26.55]], "relaxed_positions_A": [[-7.8, 11.7, 6.81], [-5.86, 9.74, 6.95], [-5.85, 9.76, 9.54], [-7.81, 11.71, 9.48], [-7.8, 11.7, 12.32], [-5.85, 9.75, 12.32], [-5.85, 9.75, 15.08], [-7.8, 11.7, 15.08], [-7.8, 11.7, 17.84], [-5.85, 9.75, 17.84], [-5.82, 9.72, 20.6], [-7.8, 11.7, 20.75], [-7.71, 7.71, 23.27], [-5.89, 9.81, 23.14], [-7.8, 15.6, 6.81], [-5.86, 13.64, 6.95], [-9.75, 9.76, 9.54], [3.89, 3.9, 9.48], [-7.8, 15.6, 12.32], [-5.85, 13.65, 12.32], [-5.85, 13.65, 15.08], [-7.8, 15.6, 15.08], [-7.8, 15.6, 17.84], [-5.85, 13.65, 17.84], [-9.75, 9.75, 20.58], [-11.69, 11.7, 20.61], [-7.72, 11.63, 23.57], [-9.88, 9.9, 23.94], [-3.9, 7.8, 6.81], [-1.96, 5.84, 6.95], [-1.95, 5.85, 9.54], [-3.91, 7.81, 9.48], [-3.9, 7.8, 12.32], [-1.95, 5.85, 12.32], [-1.95, 5.85, 15.08], [-3.9, 7.8, 15.08], [-3.9, 7.8, 17.84], [-1.95, 5.85, 17.84], [-1.98, 5.88, 20.6], [-3.91, 7.81, 20.54], [-3.96, 3.96, 23.28], [-1.97, 5.89, 23.13], [-3.9, 11.7, 6.81], [-1.96, 9.74, 6.95], [-5.85, 5.85, 9.54], [-3.91, 11.71, 9.48], [-3.9, 11.7, 12.32], [-1.95, 9.75, 12.32], [-1.95, 9.75, 15.08], [-3.9, 11.7, 15.08], [-3.9, 11.7, 17.84], [-1.95, 9.75, 17.84], [-1.94, 9.74, 20.57], [-7.88, 7.88, 20.61], [-3.88, 7.78, 23.63], [-5.85, 5.87, 23.09], [-0.0, 3.9, 6.81], [-9.76, 13.64, 6.95], [1.95, 1.95, 9.54], [-0.01, 3.9, 9.48], [0.0, 3.9, 12.32], [1.95, 1.95, 12.32], [1.95, 1.95, 15.08], [0.0, 3.9, 15.08], [0.0, 3.9, 17.84], [1.95, 1.95, 17.84], [1.95, 1.95, 20.63], [-0.02, 3.92, 20.68], [3.88, 3.92, 23.34], [1.87, 2.09, 23.1], [-0.0, 7.8, 6.81], [1.95, 5.84, 6.95], [-1.95, 1.95, 9.54], [-0.01, 7.81, 9.48], [0.0, 7.8, 12.32], [1.95, 5.85, 12.32], [1.95, 5.85, 15.08], [0.0, 7.8, 15.08], [0.0, 7.8, 17.84], [1.95, 5.85, 17.84], [-1.95, 1.95, 20.56], [-3.82, 3.82, 20.62], [-0.03, 3.94, 23.54], [-1.86, 1.88, 23.94], [1.91, 2.02, 39.35], [-0.03, 0.06, 38.92], [-9.32, 11.25, 38.39], [-7.32, 13.25, 38.39], [0.98, 1.08, 36.88], [2.85, 2.95, 36.88], [-8.32, 12.25, 36.25], [-10.27, 10.3, 35.97], [1.91, 2.02, 34.48], [-0.04, 0.06, 34.26], [-9.32, 11.26, 33.57], [-7.33, 13.25, 33.57], [0.96, 1.06, 32.07], [2.87, 2.97, 32.07], [-8.35, 12.27, 31.43], [-10.28, 10.31, 31.14], [1.91, 2.01, 29.48], [-0.04, 0.06, 29.33], [-9.39, 11.23, 28.67], [-7.3, 13.32, 28.67], [0.88, 0.98, 27.0], [2.95, 3.04, 27.0], [-8.35, 12.27, 26.7], [-10.14, 10.17, 26.05], [-1.01, 4.94, 39.35], [-2.96, 2.99, 38.92], [-0.55, 2.48, 38.39], [1.46, 4.48, 38.39], [-1.94, 4.01, 36.88], [-0.08, 5.87, 36.88], [0.45, 3.48, 36.25], [-1.5, 1.53, 35.97], [-1.01, 4.94, 34.48], [-2.96, 2.99, 34.26], [-0.54, 2.48, 33.57], [1.45, 4.47, 33.57], [-1.97, 3.98, 32.07], [-0.06, 5.9, 32.07], [0.47, 3.46, 31.43], [-1.49, 1.52, 31.14], [-0.96, 4.89, 29.63], [-2.95, 2.98, 29.37], [-0.57, 2.41, 28.68], [1.52, 4.5, 28.68], [-1.95, 3.99, 27.21], [-0.06, 5.87, 27.21], [0.47, 3.46, 26.71], [-1.62, 1.64, 26.05], [-3.94, 7.87, 39.35], [-5.88, 5.92, 38.92], [-3.47, 5.4, 38.39], [-1.47, 7.4, 38.39], [-4.87, 6.93, 36.88], [-3.0, 8.8, 36.88], [-2.47, 6.4, 36.25], [-4.42, 4.45, 35.97], [-3.94, 7.87, 34.48], [-5.89, 5.91, 34.26], [-3.47, 5.41, 33.57], [-1.48, 7.4, 33.57], [-4.89, 6.91, 32.07], [-2.98, 8.82, 32.07], [-2.46, 6.39, 31.39], [-4.43, 4.46, 31.17], [-3.93, 7.86, 29.69], [-5.89, 5.92, 29.3], [-3.44, 5.4, 28.81], [-1.47, 7.36, 28.81], [-4.82, 6.99, 27.26], [-3.06, 8.75, 27.25], [-2.46, 6.39, 26.68], [-4.48, 4.51, 26.52], [-6.86, 10.79, 39.35], [-8.81, 8.84, 38.92], [-6.4, 8.33, 38.39], [-4.4, 10.33, 38.39], [-7.79, 9.86, 36.88], [-5.93, 11.72, 36.88], [-5.4, 9.33, 36.25], [-7.35, 7.38, 35.97], [-6.86, 10.79, 34.48], [-8.81, 8.84, 34.26], [-6.4, 8.33, 33.57], [-4.4, 10.32, 33.57], [-7.82, 9.84, 32.07], [-5.91, 11.75, 32.07], [-5.41, 9.34, 31.39], [-7.35, 7.37, 31.17], [-6.92, 10.85, 29.64], [-8.82, 8.85, 29.36], [-6.4, 8.38, 28.82], [-4.45, 10.32, 28.81], [-7.8, 9.87, 27.21], [-5.94, 11.73, 27.21], [-5.41, 9.34, 26.66], [-7.31, 7.34, 26.55]], "largest_force_eV_per_A": 0.022}, "run_times": ["structure search with the learned potential PET-MAD and D3 (180 atoms): 260 s on 16 vCPUs (AMD EPYC).", "r²SCAN+rVV10 potentials and edges of a bulk crystal in our DFT code (2 atoms): 4 s on 16 vCPUs (AMD EPYC).", "HSE06 band edges of a bulk crystal in our DFT code (2 atoms): 5 s on 16 vCPUs (AMD EPYC).", "r²SCAN+rVV10 relaxation of a slab in our DFT code, 3 runs (84 to 180 atoms): 104 to 1,563 s each on 16 vCPUs (AMD EPYC).", "r²SCAN+rVV10 single point of a slab in our DFT code (180 atoms): 330 s on 60 vCPUs (AMD EPYC).", "r²SCAN+rVV10 single point of a slab in our DFT code, 2 runs (84 to 96 atoms): 88 to 176 s each on 16 vCPUs (AMD EPYC, Intel Xeon)."]}